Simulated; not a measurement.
{"series": "The slip by 1/3[-1 -1 2 3] on (1 1 -2 2) in wurtzite crystals", "what_changes": "the crystal", "about": "These values are gathered from the members' own records, and the series may have further members that aren't given here. A pair of members is compared in the methods that have both. The methods disagree on it if two put it in opposite orders, each by more than any stated margin, and it's otherwise too close to tell if one is within that margin. Signs are counted likewise. A percentage is null where the mean size is within the margin. Agreement between methods doesn't show that they're right.", "quantities": [{"quantity": "the highest energy on the straight path, in mJ/m²", "methods_and_checks": ["r²SCAN relaxed a member in the DFT code, with plane waves and PAW, and any other functional is a single point on that structure, scaled to its own volume but for HSE06 and TASK. The energy of slip hasn't been checked against measurements."], "members": [{"member": "BeO", "r2SCAN": 3324.0, "HSE06": 3289.0, "PBEsol": 3228.0, "LDA": 3465.0}, {"member": "BN", "r2SCAN": 7121.0, "HSE06": 7346.0, "PBEsol": 7082.0, "LDA": 7395.0}, {"member": "AlN", "r2SCAN": 3942.0, "HSE06": 3964.0, "PBEsol": 3720.0, "LDA": 3898.0}, {"member": "SiC", "r2SCAN": 5277.0, "HSE06": 5430.0, "PBEsol": 5018.0, "LDA": 5183.0}, {"member": "ZnO", "r2SCAN": 1680.0, "HSE06": 1666.0, "PBEsol": 1601.0, "LDA": 1776.0}, {"member": "ZnS", "r2SCAN": 1320.0, "HSE06": 1259.0, "PBEsol": 1324.0, "LDA": 1459.0}, {"member": "GaN", "r2SCAN": 3331.0, "HSE06": 3375.0, "PBEsol": 3202.0, "LDA": 3410.0}, {"member": "GaP", "r2SCAN": 2131.0, "HSE06": 2139.0, "PBEsol": 2028.0, "LDA": 2129.0}, {"member": "GaAs", "r2SCAN": 1833.0, "HSE06": 1850.0, "PBEsol": 1711.0, "LDA": 1808.0}, {"member": "CdS", "r2SCAN": 957.0, "HSE06": 923.0, "PBEsol": 959.0, "LDA": 1067.0}, {"member": "CdSe", "r2SCAN": 862.0, "HSE06": 832.0, "PBEsol": 865.0, "LDA": 964.0}, {"member": "InN", "r2SCAN": 2259.0, "HSE06": 2308.0, "PBEsol": 2173.0, "LDA": 2324.0}, {"member": "InP", "r2SCAN": 1602.0, "HSE06": 1617.0, "PBEsol": 1546.0, "LDA": 1635.0}, {"member": "InAs", "note": "In HSE06 the DFT code warned of gap_may_close. That is a numerical caution on a cell with little or no gap, and not a finding.", "r2SCAN": 1407.0, "HSE06": 1424.0, "PBEsol": 1334.0, "LDA": 1421.0}], "agreement": {"margin": 5.0, "all methods": {"on_each_member's_sign": {"agree": 14, "disagree": 0}, "on_each_pair's_order": {"agree": 89, "disagree": 2}}, "HSE06 against r2SCAN": {"on_each_member's_sign": {"agree": 14, "disagree": 0}, "on_each_pair's_order": {"agree": 91, "disagree": 0}, "mean_difference": 26.9, "mean_absolute_difference_as_percent_of_the_mean_size": 2.0, "mean_absolute_difference_in_changes_between_members_as_percent_of_their_mean_size": 4.1}, "PBEsol against r2SCAN": {"on_each_member's_sign": {"agree": 14, "disagree": 0}, "on_each_pair's_order": {"agree": 90, "disagree": 1}, "mean_difference": -89.6, "mean_absolute_difference_as_percent_of_the_mean_size": 3.4, "mean_absolute_difference_in_changes_between_members_as_percent_of_their_mean_size": 4.5}, "LDA against r2SCAN": {"on_each_member's_sign": {"agree": 14, "disagree": 0}, "on_each_pair's_order": {"agree": 89, "disagree": 2}, "mean_difference": 63.4, "mean_absolute_difference_as_percent_of_the_mean_size": 3.3, "mean_absolute_difference_in_changes_between_members_as_percent_of_their_mean_size": 5.5}}}, {"quantity": "the highest energy on the path that relaxes sideways, in mJ/m²", "methods_and_checks": ["r²SCAN relaxed a member in the DFT code, with plane waves and PAW, and any other functional is a single point on that structure, scaled to its own volume but for HSE06 and TASK. The energy of slip hasn't been checked against measurements."], "members": [{"member": "BeO", "r2SCAN": 2992.0, "HSE06": 2939.0, "PBEsol": 2935.0, "LDA": 3172.0}, {"member": "BN", "r2SCAN": 6494.0, "HSE06": 6698.0, "PBEsol": 6561.0, "LDA": 6882.0}, {"member": "AlN", "r2SCAN": 3796.0, "HSE06": 3808.0, "PBEsol": 3606.0, "LDA": 3784.0}, {"member": "SiC", "r2SCAN": 5080.0, "HSE06": 5217.0, "PBEsol": 4866.0, "LDA": 5029.0}, {"member": "ZnS", "r2SCAN": 1195.0, "HSE06": 1137.0, "PBEsol": 1205.0, "LDA": 1341.0}, {"member": "GaN", "r2SCAN": 3246.0, "HSE06": 3275.0, "PBEsol": 3130.0, "LDA": 3344.0}, {"member": "GaP", "r2SCAN": 1988.0, "HSE06": 1988.0, "PBEsol": 1910.0, "LDA": 2017.0}, {"member": "GaAs", "r2SCAN": 1693.0, "HSE06": 1699.0, "PBEsol": 1598.0, "LDA": 1698.0}, {"member": "CdS", "r2SCAN": 892.0, "HSE06": 857.0, "PBEsol": 890.0, "LDA": 997.0}, {"member": "CdSe", "r2SCAN": 779.0, "HSE06": 751.0, "PBEsol": 780.0, "LDA": 878.0}, {"member": "InP", "r2SCAN": 1501.0, "HSE06": 1510.0, "PBEsol": 1455.0, "LDA": 1547.0}, {"member": "InAs", "note": "In HSE06 the DFT code warned of gap_may_close. That is a numerical caution on a cell with little or no gap, and not a finding.", "r2SCAN": 1298.0, "HSE06": 1309.0, "PBEsol": 1236.0, "LDA": 1324.0}], "agreement": {"margin": 5.0, "all methods": {"on_each_member's_sign": {"agree": 12, "disagree": 0}, "on_each_pair's_order": {"agree": 65, "disagree": 1}}, "HSE06 against r2SCAN": {"on_each_member's_sign": {"agree": 12, "disagree": 0}, "on_each_pair's_order": {"agree": 66, "disagree": 0}, "mean_difference": 19.5, "mean_absolute_difference_as_percent_of_the_mean_size": 1.9, "mean_absolute_difference_in_changes_between_members_as_percent_of_their_mean_size": 4.0}, "PBEsol against r2SCAN": {"on_each_member's_sign": {"agree": 12, "disagree": 0}, "on_each_pair's_order": {"agree": 66, "disagree": 0}, "mean_difference": -65.2, "mean_absolute_difference_as_percent_of_the_mean_size": 3.0, "mean_absolute_difference_in_changes_between_members_as_percent_of_their_mean_size": 4.7}, "LDA against r2SCAN": {"on_each_member's_sign": {"agree": 12, "disagree": 0}, "on_each_pair's_order": {"agree": 65, "disagree": 1}, "mean_difference": 88.2, "mean_absolute_difference_as_percent_of_the_mean_size": 3.8, "mean_absolute_difference_in_changes_between_members_as_percent_of_their_mean_size": 6.2}}}]}